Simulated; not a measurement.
{"formula": "Ca2Zr7O16", "space_group": "R-3", "property": "Bader charges", "method": {"name": "r²SCAN, with Bader's analysis of the density", "program": "our DFT code", "known_error": "In our tests on over 100 crystals, our DFT code's and VASP's mean charges of an element differed by 0.01 e in the median, and by about 0.3 e at most, in perchlorates, where our DFT code's match a calculation with all the electrons."}, "notes": ["A Bader charge is not an oxidation state: in a salt it's usually smaller, and in an alloy it also counts how the atoms share the space.", "Our own script averages the atoms' charges, and gives any maximum of the density on a bond between two like atoms of a non-metal or metalloid to those atoms.", "The remaining notes are on the crystal's structure and ground state.", "The gap in r²SCAN is typically 20 to 30% too narrow, by our tests."], "values": {"mean_charges_e": {"Ca": 1.63, "Zr": 2.68, "O": -1.38}, "mean_basin_volumes_Å3": {"Ca": 12.0, "Zr": 10.0, "O": 13.5}}, "structure": {"cell": {"a": 6.368, "c": 26.512}, "sites": [["Ca", "6c", 0, 0, 0.3332], ["Zr", "3a", 0, 0, 0], ["Zr", "18f", 0.001, 0.3734, 0.8862], ["O", "6c", 0, 0, 0.2387], ["O", "6c", 0, 0, 0.425], ["O", "18f", 0.0084, 0.2901, 0.9599], ["O", "18f", 0.0141, 0.2906, 0.1361]], "relaxed_in": "r²SCAN", "starting_structure": "a guess, made by putting other elements into another crystal's structure, and relaxing or resizing it with learned potentials"}, "ground_state": {"method": "r²SCAN", "program": "our DFT code", "energy_above_hull_meV_per_atom": 0, "magnetic_order": "none"}, "run_times": {"this_property": ["Our DFT code, r²SCAN single point with Bader charges (25 atoms, 196 k-points): 10 s on 16 vCPUs (AMD EPYC)."]}}